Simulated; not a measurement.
{"material": "P6₃/mmc InSe(0001) on C2/c LaNbO₄(22-1)", "family": "junctions of semiconductors and insulators", "design": {"substrate": "LaNbO4", "film": "InSe", "fit": 1}, "method": "One abrupt interface between two stoichiometric slabs in vacuum, at 0 K, with the film strained to the substrate. Indices are on the axes of each space group's standard setting. Each crystal was relaxed beforehand in r²SCAN+rVV10 in VASP. The learned potential PET-MAD ranked its faces and endings, and with D3 chose the arrangement, and but for magnetic metals and some other magnets set the film's thinning and inner displacements and each slab's far face, which DFT holds as they are. r²SCAN+rVV10 in our DFT code (PAW, 480 eV, dipole correction) relaxed up to 6 Å on each side of the interface, and the same atoms of each slab alone, for up to three pairs of endings. The values are those of the pair with the highest work of separation less the cost of its two cuts, which is the potential's less what the bare slabs gain in DFT. Band edges are those of the unstrained bulk crystals in HSE06, plus any spin–orbit shift from r²SCAN in VASP, lined up by the atoms' potentials in each slab's middle, and followed to the interface along any field there.", "check_against_measurements": {"summary": "The valence offsets were compared with published measurements on 103 pairs, whatever face was measured, and the conduction offsets on 40, many of them derived from measured gaps. They were 0.91 and 0.93 eV off (root mean square). Half of the valence offsets were within 0.38 eV, but 19 missed by over 1 eV, and the worst by 3.9 eV. Sorted afterwards, those with a face that is said to be made neutral by a partly filled plane, or with a warning of a field, did no better than predicting no change, and those with a gap of over 6 eV were about 1.2 eV off. The work and the dipole are unchecked. About a fifth of the library was added after this comparison: most of its magnets, ordered alloys and semimetals, every crystal of over 24 atoms, and those with Pr, Nd or a noble gas.", "properties": {"valence offset": {"bar": "missed, with a mean error in a change of 0.92 eV, against a bar of 0.35 and 1.76 for predicting no change", "least_change_taken_as_resolved": "0.95 eV"}, "conduction offset": {"bar": "missed, with a mean error in a change of 0.70 eV, against a bar of 0.35 and 1.42 for predicting no change", "least_change_taken_as_resolved": "0.95 eV"}}}, "known_limit": "Our DFT code often warns that a k-mesh, which is shifted off Γ, lacks the crystal's symmetry. For 107 bulk crystals with that warning, the HSE06 gaps were within 0.1 eV of VASP's. Its effect on the slabs is untested.", "warnings": ["Nothing tests how far the two crystals would react in time, or whether this interface could be grown. Other faces, endings or oxygen contents can give very different values."], "caution": "Some of these results are doubtful; see the notes after them.", "substrate": {"formula": "LaNbO4", "space_group": "C2/c", "lattice_lengths_A": [7.321, 11.467, 5.193], "face": "(22-1)", "cells_in_the_ending": 1, "outer_planes_before_relaxing": "O, O₃ at 1.1 Å, La₂Nb₂ at 1.7 Å, O₃ at 2.3 Å (the cut goes through a plane of O₂, and leaves it partly filled, with O)", "on_the_relaxed_bare_face": "each element's outermost atom lies at a depth of 0.0 Å for O, 1.6 Å for Nb and 1.7 Å for La", "hse06_gap_eV": 5.26, "r2scan_rvv10_gap_without_spin_orbit_coupling_eV": 4.21, "spin_orbit_coupling_included": true, "bare_ionisation_energy_eV": 7.67, "bare_electron_affinity_eV": 2.41}, "film": {"formula": "InSe", "space_group": "P6_3/mmc", "lattice_lengths_A": [4.026, 4.026, 16.911], "face": "(0001)", "cells_in_the_ending": 1, "outer_planes_before_relaxing": "Se, In at 1.3 Å", "on_the_relaxed_bare_face": "each element's outermost atom lies at a depth of 0.0 Å for Se and 1.3 Å for In", "note": "The lattice lengths are the unstrained crystal's, and the bare levels the strained film's.", "hse06_gap_eV": 1.12, "r2scan_rvv10_gap_without_spin_orbit_coupling_eV": 0.81, "spin_orbit_coupling_included": true, "bare_ionisation_energy_eV": 5.66, "bare_electron_affinity_eV": 4.53}, "fit": "4 cells of InSe(0001) on 1 of LaNbO₄(22-1), with [1-100] along [1-10], in 53.6 Å² and 120 atoms; the film is strained by −0.5% and −4.1% in the plane and +1.5% along its normal", "values": {"valence_offset_eV": 1.99, "conduction_offset_eV": -2.15, "work_of_separation_J_per_m2": 0.38, "shortest_distance_across_A": 2.8, "interface_dipole_eV": -0.03, "alignment": "straddling (type I), with the lower conduction edge in InSe and the higher valence edge in InSe"}, "standard_errors": {}, "definitions": {"valence_offset_eV": "The film's valence edge less the substrate's.", "conduction_offset_eV": "The film's conduction edge less the substrate's.", "work_of_separation_J_per_m2": "The energy to part the interface into two relaxed slabs, with the film still strained.", "shortest_distance_across_A": "The shortest distance between an atom of the substrate and one of the film.", "interface_dipole_eV": "How far joining raises the film's levels against the substrate's, from where a common vacuum level puts them."}, "search": ["the learned potential PET-MAD, with D3's dispersion, relaxed 32 placings, and has a work of separation of 0.41 J/m² for this one", "LaNbO₄ ends, before relaxing and in one cell of its face, in O, O₃ at 1.1 Å, La₂Nb₂ at 1.7 Å, O₃ at 2.3 Å (the cut goes through a plane of O₂, and leaves it partly filled, with O)", "InSe ends, before relaxing and in one cell of its face, in Se, In at 1.3 Å"], "other_endings": [], "bonding": "shortest distance across 2.80 Å (Se–O, the film's atom first); contacts within 1.17 times their covalent radii and 0.7 Å of both atoms' shortest: none", "structure": {"cell_A": [[6.802, 0.0, 0.0], [-0.288, 7.874, 0.0], [0.0, 0.0, 56.0]], "symbols": "O O O O Nb La La Nb O O O O O O O O Nb La La Nb O O O O O O O O Nb La La Nb O O O O O O O O Nb La La Nb O O O O O O O O Nb La La Nb O O O O O O O O Nb La La Nb O O O O Se In In Se Se In In Se Se In In Se Se In In Se Se In In Se Se In In Se Se In In Se Se In In Se Se In In Se Se In In Se Se In In Se Se In In Se", "substrate_atoms": 72, "positions_from_the_learned_potential_A": [[1.87, 7.77, 6.55], [0.3, 2.49, 7.47], [4.85, 0.4, 7.64], [4.54, 3.75, 7.79], [5.47, 2.11, 8.16], [2.17, 3.86, 8.25], [5.45, 6.08, 8.28], [2.24, 7.87, 8.25], [3.09, 6.15, 8.65], [2.92, 1.81, 8.92], [0.5, 7.46, 8.95], [0.18, 4.46, 9.55], [5.69, 1.82, 9.99], [5.03, 6.43, 10.53], [2.73, 4.32, 10.58], [2.5, 7.76, 10.91], [3.3, 6.07, 11.16], [0.31, 0.21, 11.24], [3.7, 2.14, 11.34], [0.37, 4.14, 11.38], [1.19, 2.46, 11.76], [0.95, 5.86, 11.96], [5.45, 3.86, 11.98], [5.13, 0.62, 12.67], [3.54, 5.84, 12.97], [3.21, 2.64, 13.66], [0.92, 0.58, 13.68], [0.65, 4.03, 13.9], [1.48, 2.33, 14.23], [4.97, 4.3, 14.33], [1.59, 6.27, 14.39], [5.37, 0.37, 14.5], [5.9, 6.55, 14.82], [5.92, 2.12, 15.05], [3.63, 0.06, 15.06], [3.02, 4.73, 15.75], [1.71, 2.08, 16.05], [1.1, 6.76, 16.74], [5.61, 4.69, 16.76], [5.63, 0.27, 16.98], [6.17, 6.44, 17.31], [3.14, 0.54, 17.41], [6.56, 2.51, 17.47], [3.25, 4.49, 17.58], [4.07, 2.79, 17.9], [3.81, 6.24, 18.13], [1.52, 4.17, 18.14], [1.19, 0.97, 18.83], [6.4, 6.2, 19.13], [6.08, 2.94, 19.83], [3.79, 0.95, 19.85], [3.53, 4.36, 20.04], [4.35, 2.67, 20.45], [1.04, 4.65, 20.46], [4.43, 6.63, 20.56], [1.42, 0.75, 20.67], [1.93, 6.92, 20.92], [2.01, 2.49, 21.22], [6.49, 0.39, 21.28], [5.82, 4.98, 21.76], [4.53, 2.36, 22.28], [3.95, 7.23, 22.85], [1.8, 4.96, 22.81], [1.66, 0.67, 23.13], [2.18, 6.79, 23.45], [6.08, 0.73, 23.58], [2.55, 2.95, 23.63], [6.04, 4.71, 23.58], [0.14, 3.05, 23.94], [-0.09, 6.42, 24.07], [4.39, 4.44, 24.26], [2.5, 6.75, 25.15], [1.37, 4.66, 49.45], [0.16, 6.59, 48.13], [0.17, 6.6, 45.34], [1.37, 4.66, 44.03], [0.17, 6.59, 40.87], [1.37, 4.65, 39.55], [1.38, 4.65, 36.76], [0.17, 6.58, 35.44], [1.37, 4.66, 32.28], [0.18, 6.59, 30.97], [0.2, 6.61, 28.18], [1.36, 4.62, 26.88], [1.51, 0.72, 49.45], [0.31, 2.65, 48.13], [0.31, 2.66, 45.34], [1.52, 0.72, 44.03], [0.31, 2.65, 40.87], [1.51, 0.71, 39.55], [1.52, 0.71, 36.76], [0.32, 2.65, 35.44], [1.51, 0.72, 32.28], [0.3, 2.66, 30.99], [0.3, 2.67, 28.23], [1.49, 0.79, 26.86], [4.7, 6.63, 49.45], [3.78, 0.68, 48.13], [3.79, 0.69, 45.34], [4.7, 6.63, 44.03], [3.78, 0.68, 40.87], [4.7, 6.62, 39.55], [4.7, 6.61, 36.76], [3.79, 0.68, 35.44], [4.7, 6.63, 32.28], [3.78, 0.69, 30.98], [3.77, 0.64, 28.19], [4.76, 6.63, 26.89], [4.84, 2.69, 49.45], [3.64, 4.62, 48.13], [3.64, 4.63, 45.34], [4.85, 2.69, 44.03], [3.64, 4.62, 40.87], [4.84, 2.68, 39.55], [4.85, 2.68, 36.76], [3.65, 4.62, 35.44], [4.84, 2.69, 32.28], [3.64, 4.62, 30.97], [3.64, 4.63, 28.16], [4.83, 2.64, 26.87]], "relaxed_positions_A": [[1.87, 7.77, 6.55], [0.3, 2.49, 7.47], [4.85, 0.4, 7.64], [4.54, 3.75, 7.79], [5.47, 2.11, 8.16], [2.17, 3.86, 8.25], [5.45, 6.08, 8.28], [2.24, 7.87, 8.25], [3.09, 6.15, 8.65], [2.92, 1.81, 8.92], [0.5, 7.46, 8.95], [0.18, 4.46, 9.55], [5.69, 1.82, 9.99], [5.03, 6.43, 10.53], [2.73, 4.32, 10.58], [2.5, 7.76, 10.91], [3.3, 6.07, 11.16], [0.31, 0.21, 11.24], [3.7, 2.14, 11.34], [0.37, 4.14, 11.38], [1.19, 2.46, 11.76], [0.95, 5.86, 11.96], [5.45, 3.86, 11.98], [5.13, 0.62, 12.67], [3.54, 5.84, 12.97], [3.21, 2.64, 13.66], [0.92, 0.58, 13.68], [0.65, 4.03, 13.9], [1.48, 2.33, 14.23], [4.97, 4.3, 14.33], [1.59, 6.27, 14.39], [5.37, 0.37, 14.5], [5.9, 6.55, 14.82], [5.92, 2.12, 15.05], [3.63, 0.06, 15.06], [3.02, 4.73, 15.75], [1.71, 2.08, 16.05], [1.1, 6.76, 16.74], [5.61, 4.69, 16.76], [5.63, 0.27, 16.98], [6.17, 6.44, 17.31], [3.14, 0.54, 17.41], [6.56, 2.51, 17.47], [3.25, 4.49, 17.58], [4.07, 2.79, 17.9], [3.81, 6.24, 18.13], [1.52, 4.17, 18.14], [1.19, 0.97, 18.83], [6.4, 6.2, 19.13], [6.09, 2.93, 19.85], [3.78, 0.96, 19.87], [3.54, 4.36, 20.06], [4.37, 2.68, 20.46], [1.04, 4.66, 20.46], [4.43, 6.63, 20.56], [1.44, 0.75, 20.65], [1.94, 6.92, 20.94], [2.0, 2.49, 21.24], [6.51, 0.4, 21.28], [5.82, 4.98, 21.78], [4.56, 2.38, 22.3], [3.96, 7.22, 22.89], [1.78, 4.97, 22.85], [1.68, 0.67, 23.18], [2.2, 6.78, 23.5], [6.11, 0.74, 23.57], [2.56, 2.96, 23.62], [6.05, 4.71, 23.61], [0.14, 3.06, 24.0], [-0.09, 6.41, 24.13], [4.4, 4.44, 24.31], [2.5, 6.75, 25.21], [1.37, 4.63, 49.46], [0.16, 6.57, 48.14], [0.17, 6.57, 45.36], [1.37, 4.63, 44.04], [0.17, 6.57, 40.88], [1.37, 4.63, 39.56], [1.38, 4.62, 36.77], [0.17, 6.56, 35.45], [1.37, 4.64, 32.3], [0.18, 6.57, 30.97], [0.19, 6.59, 28.19], [1.35, 4.61, 26.89], [1.51, 0.7, 49.46], [0.31, 2.63, 48.14], [0.31, 2.64, 45.36], [1.52, 0.7, 44.04], [0.31, 2.63, 40.88], [1.51, 0.69, 39.56], [1.52, 0.69, 36.77], [0.32, 2.62, 35.45], [1.51, 0.7, 32.3], [0.3, 2.64, 31.0], [0.3, 2.65, 28.24], [1.49, 0.77, 26.9], [4.7, 6.6, 49.46], [3.78, 0.66, 48.14], [3.79, 0.67, 45.36], [4.7, 6.6, 44.04], [3.78, 0.66, 40.88], [4.7, 6.6, 39.56], [4.71, 6.59, 36.77], [3.79, 0.66, 35.45], [4.7, 6.6, 32.3], [3.78, 0.66, 30.99], [3.77, 0.62, 28.21], [4.74, 6.61, 26.89], [4.84, 2.67, 49.46], [3.64, 4.6, 48.14], [3.64, 4.6, 45.36], [4.85, 2.67, 44.04], [3.64, 4.6, 40.88], [4.84, 2.66, 39.56], [4.85, 2.65, 36.77], [3.65, 4.59, 35.45], [4.84, 2.67, 32.3], [3.64, 4.6, 30.96], [3.64, 4.6, 28.15], [4.83, 2.6, 26.88]], "largest_force_eV_per_A": 0.078}, "notes_on_the_results": {"warnings": ["LaNbO₄'s bare levels, and so the dipole, are those of its partly filled plane, and may be far from a real surface's. So may the line-up, where the crystals hardly bond."]}, "run_times": ["structure search with the learned potential PET-MAD and D3 (120 atoms): 234 s on 16 vCPUs (AMD EPYC).", "r²SCAN+rVV10 potentials and edges of a bulk crystal in our DFT code, 2 runs (8 to 12 atoms): 7 to 8 s each on 16 vCPUs (AMD EPYC, Intel Xeon).", "HSE06 band edges of a bulk crystal in our DFT code, 2 runs (8 to 12 atoms): 14 to 18 s each on 16 vCPUs (Intel Xeon).", "r²SCAN+rVV10 relaxation of a slab in our DFT code, 3 runs (48 to 120 atoms): 28 to 434 s each on 16 vCPUs (AMD EPYC).", "r²SCAN+rVV10 single point of a slab in our DFT code, 3 runs (48 to 120 atoms): 66 to 461 s each on 16 vCPUs (AMD EPYC)."]}